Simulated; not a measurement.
{"formula": "Ra2OIF", "space_group": "C2/m", "property": "Bader charges", "method": {"name": "r²SCAN+rVV10, with Bader's analysis of the density", "program": "our DFT code", "known_error": "In our tests on over 100 crystals, our DFT code's and VASP's mean charges of an element differed by 0.01 e in the median, and by about 0.3 e at most, in perchlorates, where our DFT code's match a calculation with all the electrons."}, "notes": ["A Bader charge is not an oxidation state: in a salt it's usually smaller, and in an alloy it also counts how the atoms share the space.", "Our own script averages the atoms' charges, and gives any maximum of the density on a bond between two like atoms of a non-metal or metalloid to those atoms.", "The values leave out spin–orbit coupling.", "The remaining notes are on the crystal's structure and ground state.", "Nearly all the compounds of Ra from which the hull is built are copies of like elements' compounds, so a missing competing phase is likelier than usual.", "The gap in r²SCAN+rVV10 is typically 20 to 30% too narrow, by our tests."], "structure": {"cell": {"a": 14.601, "b": 4.456, "c": 10.944, "beta": 120.28}, "sites": [["Ra", "4i", 0.0377, 0, 0.3064], ["Ra", "4i", 0.3478, 0, 0.9384], ["O", "4i", 0.4668, 0, 0.8229], ["I", "4i", 0.33, 0, 0.3643], ["F", "4i", 0.1528, 0, 0.9293]], "relaxed_in": "r²SCAN+rVV10", "starting_structure": "a guess, made by putting other elements into another crystal's structure, with its cell estimated from like compounds, by learned potentials and a fit to DFT's volumes"}, "values": {"mean_charges_e": {"Ra": 1.58, "O": -1.49, "I": -0.8, "F": -0.88}, "mean_basin_volumes_Å3": {"Ra": 31.6, "O": 20.5, "I": 54.2, "F": 15.8}}, "ground_state": {"method": "r²SCAN+rVV10", "program": "our DFT code", "energy_above_hull_meV_per_atom": 0, "magnetic_order": "none"}, "run_times": {"this_property": ["Our DFT code, r²SCAN+rVV10 single point with Bader charges (10 atoms, 120 k-points): 68 s on 4 vCPUs (Intel Xeon)."]}}